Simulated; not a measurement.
{"series": "Pairs of N on a site of O with a defect on a site of La in hexagonal La2O3, at the charge 0", "what_changes": "the partner", "about": "These values are gathered from the members' own records, and the series may have further members that aren't given here. A pair of members is compared in the methods that have both. The methods disagree on it if two put it in opposite orders, each by more than any stated margin, and it's otherwise too close to tell if one is within that margin. Signs are counted likewise. A percentage is null where the mean size is within the margin. Agreement between methods doesn't show that they're right.", "quantities": [{"quantity": "the relaxation volume, in Å³", "methods_and_checks": ["Plane-wave PAW DFT, from supercells' stresses, with each method on its own lattice. Against measurements, and as a share of their mean size, HSE06 missed the volumes of 12 dopants in Si, Ge, GaAs and diamond by 20% on average, the pressure shifts of 16 levels in Si, Ge, GaAs and InP by 19%, and the traceless dipoles of 6 defects in Si and diamond by 26%, with every clear sign right. Most of those levels' shifts are largely the band's own. No other host was checked, and so no oxide or nitride."], "members": [{"member": "Ge on a site of La", "HSE06": 0.0, "DD-r²SCAN": -1.4, "r²SCAN": -1.3}, {"member": "Hf on a site of La", "HSE06": -1.9, "DD-r²SCAN": -2.9, "r²SCAN": -2.9}, {"member": "Si on a site of La", "HSE06": -1.5, "DD-r²SCAN": -3.1, "r²SCAN": -3.1}, {"member": "Zr on a site of La", "HSE06": -2.5, "DD-r²SCAN": -3.7, "r²SCAN": -3.8}], "agreement": {"margin": 0.7, "all methods": {"on_each_member's_sign": {"agree": 3, "disagree": 0, "too_close_to_tell": 1}, "on_each_pair's_order": {"agree": 3, "disagree": 0, "too_close_to_tell": 3}}, "DD-r²SCAN against HSE06": {"on_each_member's_sign": {"agree": 3, "disagree": 0, "too_close_to_tell": 1}, "on_each_pair's_order": {"agree": 3, "disagree": 0, "too_close_to_tell": 3}, "mean_difference": -1.3, "mean_absolute_difference_as_percent_of_the_mean_size": 88.1, "mean_absolute_difference_in_changes_between_members_as_percent_of_their_mean_size": 25.3}, "r²SCAN against HSE06": {"on_each_member's_sign": {"agree": 3, "disagree": 0, "too_close_to_tell": 1}, "on_each_pair's_order": {"agree": 3, "disagree": 0, "too_close_to_tell": 3}, "mean_difference": -1.3, "mean_absolute_difference_as_percent_of_the_mean_size": 88.1, "mean_absolute_difference_in_changes_between_members_as_percent_of_their_mean_size": 22.8}}}]}